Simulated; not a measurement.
{"film": "amorphous InGaZnO₄ of low density (5.24 g/cm³)", "defect": "a doubly ionised oxygen vacancy", "series": "Oxygen vacancies in whole cells of amorphous In–Ga–Zn oxides, from film to film", "method": "Plane-wave PAW DFT in our DFT code, at the one k-point (¼, ¼, ¼) and at the film's own fixed lattice. r²SCAN found the structures, with the middle of a smooth cutoff at 330 eV in the searches and then at 540 eV. HSE06, DD-PBE0 and HISS are single points at those structures, at 510 eV. DD-PBE0 has 1/ε∞ = 0.307 of exact exchange, by the film's calculated ε∞, and HISS is a double range-separated hybrid. An even number of electrons was relaxed without spin, and then tested for a lower magnetic state in r²SCAN, but not in the hybrids. \"HSE06, relaxed\" has each structure converged again in HSE06. The search alone was at the k-point (½, ½, ½). A site is named by the metals about its O in the perfect film. A vacancy's site is the O's place that is left over when all O are matched to those by the least movement. The vacancy was relaxed at every O, and again with each near O halfway into it. Further starts came from a learned potential, which relaxed nine hard shakes at every O, and annealed the 16 lowest sites for 16 ps at up to 900 K. The neutral vacancy was relaxed at every O and about the lowest ionised forms, with metals drawn together, but had no anneal of its own, which may raise the level. A neutral form counts only if it keeps its electrons, though one that gives them to the conduction band may lie lower. A minimum or a hop wasn't kept if its atoms that move over 0.5 Å (16 or more, for a neutral form) form a chain across the cell, and so join their own images. A glass can relax for good when it's disturbed. So at low or limiting minima the defect was undone and the film relaxed, and any gain of over 0.05 eV was added back there, and at each minimum that is nearer to that film than to the first. That test can miss a gain, so a low site may still owe some of its depth to one. It can also find a gain that a form hadn't taken, which puts that form too high. A vacancy's O was put back in its own place and in other holes, 24 of them for the lowest sites. Hops between those minima were then tried in rounds, the likeliest to carry the flow first, by nudged elastic bands, and each saddle was converged and relaxed down both sides. It gets the lesser of their gains, and lies no lower than either. A converged elastic band also joins its own ends, at its top, and a low one that failed to was run longer, with twice the images. A band can step over a narrow saddle or a gain, or pass through a minimum or a hop that spans the cell, and so may join its ends too low. A minimum's chain across the cell was counted from the first film. But once the search had ended, up to two refused minima of charge +2 were tested further, if they lay over 0.05 eV under the lowest and had no chain as counted from a film that had relaxed for good. Each was kept if it stayed that low after more tests for a gain, and also after allowing for its change against plain vacancies in a cell four times as large. A gain that those tests found was also added back at any kept minimum that is nearer to its film than to every earlier one. The long-range barrier is the top of the lowest way that was found from a site to its own periodic image, over the cell's lowest site, without the zero-point energy. The diffusivity D is that of one defect in equilibrium on the whole periodic network, as the mean of three axes. The search aims at the lowest way in any direction, so D is often that of one channel, which repeats from cell to cell. Rates are from harmonic transition-state theory with quantum modes and no thermal expansion, times Skodje and Truhlar's tunnelling factor for a parabolic barrier. A prefactor is one saddle's rate divided by exp(−barrier/kT), so it includes the zero-point energy, which the barrier leaves out. Every method's rate has r²SCAN's prefactor, in which any other mode within 15 cm⁻¹ of zero counts as 15. The modes are the whole cell's, at the search's settings. A site's share of the time includes its vibrations' free energy, and a rate from the lowest site counts only for that site's share. Only the sites and saddles that matter most were converged at 540 eV, and have their own hybrids and modes. The rest keep the search's energies, moved as those moved on average, though a hybrid can reorder them by a few tenths of an eV. A linear fit of ours, of the hybrids' energies to interatomic distances, then picked any further minima of charge +2 that a hybrid might put under the lowest, and up to three of those were converged too. One was passed over if it lay in another relaxed film, or if its own or a neighbour's undoing showed a gain in r²SCAN, or by that fit one of over half its depth in a hybrid. No value is the fit's. It also picked saddles to converge, where their assumed heights made a hybrid's way across seem too low or too high. A step's free energy is never taken as lower than that of either end. Where unconverged minima more than halved D in that way, the weightiest were converged too. A missed hop would make D too low, and a missed deeper site too high. A real film also has rarer and deeper sites than one cell, and other defects that trap, so fewer defects should move more slowly there. A formation energy has the Fermi level at the same method's conduction edge, with the atoms at rest, counts O from ½O₂ and H from ½H₂, and has Kumagai and Oba's correction for a charge's images, as the mean over the cell's converged structures at that charge. The level is the Fermi level at which the lowest forms that were found at the two charges tie, wherever they lie in the cell. It's counted from that edge, so one in the gap is negative. D is the vacancy's, as the net flow of O that it carries, and not a tracer's. D at the edge is for the Fermi level at the conduction edge, if the ionised vacancy freely becomes the cell's lowest neutral one, which is assumed not to move. That one's hops would raise it, and a lower neutral form would lower it. It leaves out the charge +1, and the change in vibrations between those two. In, Ga and Zn count as bonded to O within 2.65, 2.35 and 2.5 Å, and to H within 2.45, 2.2 and 2.25. A bond to O is broken or made if it passes that by 0.15 Å on both sides.", "film's_making": "The film is modelled by 8 cubic, periodic and stoichiometric cells of 168 atoms, with no surface and no hydrogen of their own. A learned potential cooled each from a melt, at 10 K/ps from 1,900 to 700 K, in a swollen box that it then released, which left it less dense, with wider voids. r²SCAN relaxed the cells to zero pressure, though a cube keeps a shear stress of about 1 GPa, and aged them: it put a vacancy (neutral, and +2) or a proton at each O, or a hydride beside each metal atom, relaxed, undid that and relaxed again, and kept any form that was over 0.04 eV lower with no O–O or metal–metal bond. A wider search can still find lower ones. A sputtered or ALD film isn't made so, and its structure may differ.", "known_errors": "An ionised vacancy's change fills much of so small a cell, so one cell's figures are rough. In six cells of different compositions, r²SCAN's search went on with more starts at every O, about 65% more hops and a longer anneal at 1,000 K. That found a lower way across in three, by 0.10 to 0.32 eV, and moved the barrier by 0.13 eV (root mean square; 9%) and D at 300 °C by 0.9 of a decade. In 12 cells the lowest site and the two weightiest saddles were converged again in a cell eight times as large, in r²SCAN at the lower cutoff and with no new search. The heights of 19 saddles moved by 0.27 eV (root mean square; 19% of the mean barrier), and by up to 0.8, while 5 didn't converge. None of those cells was of lowered density. A minimum that is nearer to several relaxed films than to the first takes the greatest of their gains, which may be too much. At the search's own sites every method takes r²SCAN's gain, which the lowest has in about a third of the cells. Some of a site's depth in a hybrid may be a gain of the film's that r²SCAN lacks. The remaining tests were of single hops in such films. At the full cutoff and with opposite finite differences, 12 hops' r²SCAN prefactors moved by 0.08 of a decade (root mean square; 20%), but the harmonic approximation itself wasn't tested. At the same structures, 31 r²SCAN barriers differed in VASP by 0.05 eV (root mean square; 6%). Against the RPA at the same structures, 36 barriers of defects with H were on average 12% lower in r²SCAN, and 7 to 8% in HSE06 and DD-PBE0, while HISS's scattered by 12%. For 24 of bare vacancies, the root mean square difference was 5% in HSE06 and DD-PBE0, 10% in r²SCAN and 14% in HISS.", "lab_check": "We found no measured barrier or rate that is known to be this defect's, so these values are unchecked. Models of films' anneals and transistors' drift that were built on like calculations have missed their tests against measurements.", "cell": {"name": "cell 8", "atoms": "In24 Ga24 Zn24 O96", "side_Å": 13.34, "film's_density_g/cm³": 5.24, "defects_per_cm³": "4e+20"}, "search": "673 relaxations and 615 tried hops gave 507 minima and 293 saddles that were kept. Of those, 7 sites and 8 tops were converged at 540 eV and kept, which in r²SCAN at 300 °C have 96% of the defect's time and 98% of the resistance. The main ones are given.", "lowest_sites": [{"site": "O 135 (Zn3)", "film's_change": {"furthest_move": "Zn by 2.66 Å", "move_over_0.5_Å": "4 Zn and 7 O", "bonds_broken": "1 In–O and 3 Zn–O", "bonds_made": "2 In–O, 2 Ga–O and 2 Zn–O"}, "over_the_lowest_eV": {"r²SCAN": 0.0, "HSE06": 0.14, "DD-PBE0": 0.15, "HISS": 0.26, "HSE06, relaxed": 0.12}, "share_of_the_defect's_time_in_r²SCAN": {"100 °C": "79%", "400 °C": "33%"}}, {"site": "O 154 (Ga2Zn2)", "film's_change": {"furthest_move": "O by 0.89 Å", "move_over_0.5_Å": "3 O and 2 Zn", "bonds_broken": "1 In–O and 1 Zn–O", "bonds_made": "1 In–O and 2 Ga–O"}, "over_the_lowest_eV": {"r²SCAN": 0.1, "HSE06": 0.0, "DD-PBE0": 0.0, "HISS": 0.0, "HSE06, relaxed": 0.0}, "share_of_the_defect's_time_in_r²SCAN": {"100 °C": "11%", "400 °C": "23%"}}], "lowest_way_across_in_r²SCAN": {"steps": 12, "sites": "O 89 (In3), O 81 (In3), O 165 (InGa2), O 93 (In2Ga), O 115 (InGaZn), O 154 (Ga2Zn2), O 102 (InGaZn), O 77 (InGaZn), O 89 (In3)"}, "limiting_steps": [{"step": "O moves into the vacancy", "top": "a saddle", "sites": ["InGaZn", "In3"], "O_moves_Å": 2.2, "film's_change": {"furthest_move": "O by 2.20 Å", "move_over_0.5_Å": "8 O, 2 Zn and 2 In", "bonds_broken": "2 In–O, 1 Ga–O and 1 Zn–O", "bonds_made": "2 Ga–O and 2 Zn–O"}, "moving_O's_metals": "Zn at 1.84 Å (3 O), In at 2.01 Å (5 O)", "atoms_within_3.5_Å_of_the_moving_O_xyz": "O 0.00 0.00 0.00; Zn -0.39 1.65 0.72; In -0.72 -1.78 0.59; O -1.57 2.05 -1.48; O 0.89 2.95 0.08; O -1.05 -2.57 -1.40; O 1.20 -2.92 0.20; Ga -2.97 0.99 -0.81; O -0.20 -1.95 2.65; In 2.40 2.17 -0.94; O -1.56 2.34 2.04", "imaginary_wavenumber_cm⁻¹": 63, "over_the_lowest_site_eV": {"r²SCAN": 1.68, "HSE06": 1.75, "DD-PBE0": 1.77, "HISS": 1.89, "HSE06, relaxed": 1.75}, "prefactor_from_r²SCAN's_lowest_site_THz": {"100 °C": 13.0, "200 °C": 13.0, "300 °C": 13.0, "400 °C": 13.0}, "share_of_the_network's_resistance_in_r²SCAN": {"100 °C": "33%", "400 °C": "23%"}, "sets_the_barrier_in": ["r²SCAN"]}, {"step": "O moves into the vacancy", "top": "a saddle", "sites": ["In3", "Ga2Zn2"], "O_moves_Å": 2.6, "film's_change": {"furthest_move": "O by 2.60 Å", "move_over_0.5_Å": "5 O, 2 In and 2 Zn", "bonds_broken": "1 In–O, 2 Ga–O and 2 Zn–O", "bonds_made": "4 In–O and 1 Zn–O"}, "moving_O's_metals": "Zn at 1.86 Å (3 O), In at 1.98 Å (4 O)", "atoms_within_3.5_Å_of_the_moving_O_xyz": "O 0.00 0.00 0.00; Zn -0.11 1.45 1.16; In -0.25 -1.89 0.52; Ga -2.52 0.64 -0.82; O -1.30 1.79 -1.64; O 1.24 2.60 0.40; O -3.00 0.13 0.85; In 2.56 1.65 -0.77; O 1.58 -2.75 0.00; O -0.91 -2.92 -1.23; O -1.38 2.03 2.38", "imaginary_wavenumber_cm⁻¹": 139, "over_the_lowest_site_eV": {"r²SCAN": 1.69, "HSE06": 1.76, "DD-PBE0": 1.81, "HISS": 1.98, "HSE06, relaxed": 1.76}, "prefactor_from_r²SCAN's_lowest_site_THz": {"100 °C": 17.0, "200 °C": 15.0, "300 °C": 14.0, "400 °C": 13.0}, "share_of_the_network's_resistance_in_r²SCAN": {"100 °C": "30%", "400 °C": "20%"}}, {"step": "O moves into the vacancy", "top": "a saddle", "sites": ["InGaZn", "In3"], "O_moves_Å": 2.06, "film's_change": {"furthest_move": "O by 2.06 Å", "move_over_0.5_Å": "3 O, 2 In and 1 Zn", "bonds_broken": "1 In–O", "bonds_made": "1 In–O and 2 Ga–O"}, "moving_O's_metals": "Zn at 1.85 Å (3 O), In at 1.98 Å (4 O)", "atoms_within_3.5_Å_of_the_moving_O_xyz": "O 0.00 0.00 0.00; Zn -0.27 1.57 0.94; In -0.45 -1.87 0.48; O -1.46 1.93 -1.61; O 1.03 2.77 0.20; Ga -2.78 0.84 -0.86; O -0.99 -2.75 -1.38; In 2.46 1.94 -0.91; O 1.35 -2.98 0.08; O -0.37 -2.29 2.49; O -1.48 2.24 2.20", "imaginary_wavenumber_cm⁻¹": 106, "over_the_lowest_site_eV": {"r²SCAN": 1.73, "HSE06": 1.77, "DD-PBE0": 1.81, "HISS": 1.96, "HSE06, relaxed": 1.76}, "prefactor_from_r²SCAN's_lowest_site_THz": {"100 °C": 41.0, "200 °C": 40.0, "300 °C": 39.0, "400 °C": 39.0}, "share_of_the_network's_resistance_in_r²SCAN": {"100 °C": "22%", "400 °C": "30%"}}, {"step": "the film rearranges about the defect", "top": "a saddle", "sites": ["In2Zn"], "O_moves_Å": 1.22, "film's_change": {"furthest_move": "In by 1.26 Å", "move_over_0.5_Å": "1 In and 4 O", "bonds_broken": "1 In–O and 2 Zn–O", "bonds_made": "3 In–O and 3 Zn–O"}, "moving_O's_metals": "Ga at 1.86 Å (4 O), Zn at 1.88 Å (4 O), Zn at 2.17 Å (4 O)", "atoms_within_3.5_Å_of_the_moving_O_xyz": "O 0.00 0.00 0.00; Ga -0.69 -1.70 0.33; Zn -1.03 1.11 -1.12; Zn -0.51 0.90 1.91; Zn 1.60 -0.80 1.84; O 0.91 -2.38 0.90; O -2.66 0.05 -0.66; O 0.74 2.32 1.38; O -1.79 -1.67 1.77; O 2.93 0.13 0.89; O -1.13 -2.55 -1.29; O 0.41 -0.25 3.17; O -0.82 -0.05 -3.13; Zn 2.50 1.92 0.74; In 0.80 -1.19 -2.94; O -2.44 0.99 2.19; Ga -3.29 -0.28 1.12", "imaginary_wavenumber_cm⁻¹": 54, "over_the_lowest_site_eV": {"r²SCAN": 1.76, "HSE06": 1.72, "DD-PBE0": 1.72, "HISS": 1.83, "HSE06, relaxed": 1.72}, "prefactor_from_r²SCAN's_lowest_site_THz": {"100 °C": 16.0, "200 °C": 18.0, "300 °C": 18.0, "400 °C": 19.0}, "share_of_the_network's_resistance_in_r²SCAN": {"100 °C": "2%", "400 °C": "4%"}, "sets_the_barrier_in": ["HSE06", "DD-PBE0", "HISS", "HSE06, relaxed"]}], "long-range_barrier_eV": {"r²SCAN": 1.68, "HSE06": 1.72, "DD-PBE0": 1.72, "HISS": 1.83, "HSE06, relaxed": 1.72}, "its_range_across_methods": {"eV": 0.15, "percent_of_their_mean": 9}, "that_barrier_plus_the_lowest_site's_formation_energy_eV": {"r²SCAN": 3.93, "HSE06": 4.24, "DD-PBE0": 5.29, "HISS": 5.16, "HSE06, relaxed": 4.32}, "plainly_relaxed_vacancies_over_the_lowest_site_in_r²SCAN_eV": {"least": 0.14, "median": 1.95}, "level_(+2/0)_between_the_lowest_forms,_from_the_conduction_edge_eV": {"r²SCAN": 0.2, "HSE06": 0.03, "DD-PBE0": -0.45, "HISS": -0.2, "HSE06, relaxed": -0.02}, "diffusivity": {"100 °C": {"log10_of_D_in_cm²/s": {"r²SCAN": -23.1, "HSE06": -24.1, "DD-PBE0": -24.3, "HISS": -25.9, "HSE06, relaxed": -24.2}, "range_in_decades": 2.8, "log10_of_D_at_the_edge": {"r²SCAN": -23.1, "HSE06": -24.2, "DD-PBE0": -36.4, "HISS": -31.4, "HSE06, relaxed": -24.7}}, "200 °C": {"log10_of_D_in_cm²/s": {"r²SCAN": -18.4, "HSE06": -19.3, "DD-PBE0": -19.4, "HISS": -20.6, "HSE06, relaxed": -19.3}, "range_in_decades": 2.3, "log10_of_D_at_the_edge": {"r²SCAN": -18.4, "HSE06": -19.3, "DD-PBE0": -28.9, "HISS": -24.9, "HSE06, relaxed": -19.7}}, "300 °C": {"log10_of_D_in_cm²/s": {"r²SCAN": -15.3, "DD-PBE0": -16.2, "HISS": -17.2}, "range_in_decades": 1.9, "log10_of_D_at_the_edge": {"r²SCAN": -15.3}}, "400 °C": {"log10_of_D_in_cm²/s": {"r²SCAN": -13.2, "HSE06": -13.9, "DD-PBE0": -14.0, "HISS": -14.8, "HSE06, relaxed": -13.8}, "range_in_decades": 1.6, "log10_of_D_at_the_edge": {"r²SCAN": -13.2, "HSE06": -13.9, "DD-PBE0": -20.5, "HISS": -17.8, "HSE06, relaxed": -14.2}}}, "Arrhenius_fit_of_D": {"activation_energy_eV": {"r²SCAN": 1.64, "HSE06": 1.71, "DD-PBE0": 1.72, "HISS": 1.83, "HSE06, relaxed": 1.71}, "log10_of_D0_in_cm²/s": {"r²SCAN": -0.9, "HSE06": -1.1, "DD-PBE0": -1.1, "HISS": -1.1, "HSE06, relaxed": -1.0}}, "notes": ["The defect was undone at 47 minima of charge +2, and the film gained under 0.05 eV at each."], "run_times": ["rough r²SCAN relaxations of a search, in our DFT code, 235 runs (168 atoms): 65 to 1,058 s each on 4 vCPUs (AMD EPYC, Intel Xeon).", "rough r²SCAN searches for saddles, from guesses or nudged elastic bands, with their descents, in our DFT code, 233 runs (167 atoms): 145 to 8,354 s each on 4 vCPUs (AMD EPYC, Intel Xeon).", "rough r²SCAN nudged elastic bands with twice the images, and their saddles and descents, in our DFT code, 3 runs (167 atoms): 1,098 to 1,695 s each on 8 vCPUs (AMD EPYC).", "r²SCAN relaxation and single point, in our DFT code, 7 runs (167 atoms): 168 to 499 s each on 8 vCPUs (AMD EPYC, Intel Xeon).", "single points in HSE06, DD-PBE0, HISS, with the search for lower states, in our DFT code, 15 runs (167 atoms): 41 to 69 s each on one H100.", "HSE06 relaxation and single point, in our DFT code, 7 runs (167 atoms): 23 to 48 s each on one H100.", "the whole cell's rough r²SCAN force constants, by finite differences, in our DFT code, 4 runs (167 atoms): 141 to 264 s each on one H100.", "the whole cell's rough r²SCAN force constants, by finite differences, in our DFT code, 11 runs (167 atoms): 7,910 to 19,228 s each on 4 vCPUs (AMD EPYC, Intel Xeon).", "r²SCAN saddle search and single point, in our DFT code, 8 runs (167 atoms): 209 to 520 s each on 8 vCPUs (AMD EPYC, Intel Xeon).", "HSE06 saddle search and single point, in our DFT code, 8 runs (167 atoms): 30 to 41 s each on one H100.", "the molecule O₂ in each method, in our DFT code (2 atoms): 46 s on one H200."]}